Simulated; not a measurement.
{"material": "amorphous Si₃N₄ on Si(111), slab 2 of 3", "what": "A dielectric film's permittivity, and the inverse capacitance of its ideal interface, calculated in r²SCAN+rVV10", "check_against_measurements": "Neither the interface capacitance nor the permittivity was checked against measurements on such a channel. On six capacitors the same method's interface capacitance failed its check, doing worse than guessing. So it is only this model interface's, and shouldn't be taken for a real device's.", "starting_cell": "A slab has 20 Å of the channel, at r²SCAN's lattice from VASP, under 13 Å of the insulator, in a cell of 51 Å² with vacuum on both sides. Hydrogen closes the channel's back, and one of its deep planes is held. The film is one small network of tetrahedra, which stands in for the glass but repeats with the cell. Its own bonds all join a cation to an anion, hydrogen closes its top, and the interface is abrupt, with no interlayer. By our own rule, the channel's 4 cut bonds go to the film's anions. 16 networks were annealed by switching bonds under a model of springs. The learned potential PET-MAD relaxed 12 of low energy, of which 11 kept their bonds. r²SCAN in our DFT code (PAW, 500 eV) relaxed the lowest 3 of those to 0.04 eV/Å. The runs that made it aren't among those below.", "relaxation": "r²SCAN+rVV10 in our DFT code relaxed that cell again, to 0.01 eV/Å, on r²SCAN's lattice, at which it leaves the channel in slight tension (about 0.6% in Ge), with no spin and with only its lowest 3 Å held. No atom moved more than 0.15 Å. It wasn't searched for unstable modes.", "warnings": ["The channel is only about 2 to 3 nm thick, so it is a quantum well and not a wafer's inversion layer. The inverse capacitance includes the carriers' depth in it, and so depends on its thickness, on their sign and density, and on whether the interface holds them. In many such cells they spread through the whole well.", "The k-mesh is too coarse to resolve the subbands away from Γ, or any other valleys, and there is no spin–orbit coupling. Neither effect was tested.", "So small a cell of a glass gives only rough values."], "definitions": "The permittivity is along the film's normal. For a film of thickness t, 1/C per area is t/(ε ε₀) plus this one interface's inverse capacitance, and a capacitor's other interface adds its own. t counts from an arbitrary plane between the two sides, at the height 28.30 Å in the structure below, and each Å by which that plane is moved into the film adds 11.29/ε m²/F. A negative value only means that the film acts thinner than t. The added oxide thickness is the same quantity in Å of SiO₂. The channel's quantum capacitance is left out, and is a further term in series, which can be far larger.", "with_relaxed_ions": {"method": "r²SCAN+rVV10, on 4×4 k-points with 0.026 eV of Fermi–Dirac smearing. A charged sheet over the film draws in 3×10¹² holes per cm², and the values come from a straight line through the potential's change in the film. The ions relax in its field, at 0 K, with the film free along its normal and in shear but clamped in its plane. Constant forces cancel those that the first relaxation left.", "program": "Our DFT code (PAW, 500 eV)", "known_error": "The inverse capacitance depends on the model by several m²/F. Two of CaF₂ on Si(111), with 20 and 30 Å of Si, differ by 3.2. Four of SiO₂ on Si(001), with different bonding, were nearly 5 apart in a trial, which missed our bar of 2.9. The permittivity's error is unknown here. In thicker, unstrained crystalline films on metals it was a median of 4% from measurements, but four of five above 30 were 18 to 110% too high.", "warnings": ["Some of these results are doubtful; see the notes after them."], "why_null": "The film is too thin or uneven for one permittivity, which varies by 14% in its middle. The inverse capacitance's own estimated error is 1.7 m²/F.", "errors_from_the_lines_bend_and_any_leak_alone": {"permittivity": 1.0, "inverse_capacitance_m2_per_F": 2.0}, "static_permittivity": null, "inverse_interface_capacitance_m2_per_F": null, "added_oxide_thickness_A": null, "notes_on_the_results": {"warnings": ["The gate stack's results may be inaccurate because the permittivity varies by 14.5% near the middle of the film. Use a thicker film of one material."]}}, "with_frozen_ions": {"method": "r²SCAN+rVV10, on 4×4 k-points with 0.026 eV of Fermi–Dirac smearing. A charged sheet over the film draws in 3×10¹² holes per cm², and the values come from a straight line through the potential's change in the film. The ions are frozen.", "program": "Our DFT code (PAW, 500 eV)", "known_error": "The inverse capacitance depends on the model by several m²/F. Two of CaF₂ on Si(111), with 20 and 30 Å of Si, differ by 3.2. Four of SiO₂ on Si(001), with different bonding, were nearly 5 apart in a trial, which missed our bar of 2.9. The permittivity's error is unknown here. In thicker, unstrained crystalline films on metals it was 5% too high on average.", "warnings": ["Some of these results are doubtful; see the notes after them."], "why_null": "The film is too thin or uneven for one permittivity, which varies by 10% in its middle. The inverse capacitance's own estimated error is 2.4 m²/F.", "errors_from_the_lines_bend_and_any_leak_alone": {"permittivity": 0.4, "inverse_capacitance_m2_per_F": 2.0}, "electronic_permittivity": null, "inverse_interface_capacitance_m2_per_F": null, "added_oxide_thickness_A": null, "notes_on_the_results": {"warnings": ["The gate stack's results may be inaccurate because the permittivity varies by 10.4% near the middle of the film. Use a thicker film of one material."]}}, "structure": {"about": "As relaxed above.", "cell_in_the_plane_A": [[7.693, 0.0], [3.847, 6.662]], "symbols": "Si Si Si Si Si Si Si Si Si Si Si Si Si Si Si Si Si Si Si Si Si Si Si Si Si Si Si Si Si Si Si Si Si Si Si Si Si Si Si Si Si Si Si Si Si Si Si Si Si Si Si Si Si Si Si Si H H H H Si Si Si Si Si Si Si Si Si Si Si Si Si Si Si Si Si Si Si Si Si Si Si Si Si Si Si N N N N N N N N N N N N N N N N N N N N N N N N N N N N N N N N N N N N N H H H H H H H", "positions_A": "1.88 2.90 27.37; 5.51 3.36 27.70; 3.94 0.02 27.74; 7.52 0.06 27.42; 5.74 5.62 27.03; 9.55 5.31 26.93; 7.44 2.25 26.64; 3.89 2.09 26.54; 5.77 5.58 24.59; 9.58 5.48 24.53; 7.63 2.28 24.32; 3.90 2.19 24.25; 1.89 1.11 23.67; 3.86 4.47 23.70; 5.80 1.02 23.58; 7.65 4.50 23.63; 1.89 1.09 21.31; 3.84 4.45 21.33; 5.77 1.06 21.24; 7.66 4.47 21.28; 9.60 3.33 20.56; 5.75 3.31 20.53; 3.81 0.00 20.47; 3.85 6.64 20.47; 1.91 3.33 18.19; 5.75 3.32 18.17; 3.82 0.00 18.13; 3.84 6.65 18.13; 5.76 5.53 17.35; 9.60 5.54 17.37; 7.68 2.22 17.38; 3.83 2.22 17.37; 5.76 5.54 15.00; 9.60 5.54 15.02; 7.68 2.22 15.03; 3.83 2.22 15.02; 1.91 1.10 14.24; 3.83 4.43 14.23; 5.76 1.10 14.24; 7.68 4.43 14.23; 1.91 1.10 11.88; 3.83 4.43 11.88; 5.76 1.10 11.89; 7.68 4.43 11.88; 1.91 3.32 11.09; 5.76 3.32 11.10; 3.83 -0.01 11.10; -0.01 -0.01 11.10; 1.91 3.32 8.74; 5.76 3.32 8.74; 3.83 -0.01 8.75; -0.01 -0.01 8.74; 5.75 5.54 7.98; 9.60 5.54 7.98; 7.68 2.21 7.98; 3.83 2.21 7.98; 5.75 5.54 6.49; 9.60 5.54 6.49; 7.68 2.21 6.49; 3.83 2.21 6.49; 6.79 1.52 32.92; 5.20 2.21 40.25; 0.64 0.51 37.08; 9.33 4.16 36.79; 5.62 3.01 43.10; 2.65 4.09 33.99; 4.13 1.36 33.96; 9.37 3.91 31.26; 1.46 1.82 34.94; 3.65 5.84 32.04; 3.51 0.00 36.46; 5.60 1.68 37.44; 6.37 3.23 30.70; 4.90 5.06 40.99; 2.76 0.90 41.52; 2.04 1.14 32.23; 7.37 0.88 42.06; 6.92 3.93 36.08; 8.51 1.51 29.86; 10.03 6.52 35.11; 5.50 3.93 33.41; 4.39 4.21 38.12; 7.50 5.20 33.12; 3.68 2.09 29.82; 2.74 1.94 38.65; 7.57 0.40 39.31; 5.95 0.30 30.10; 8.48 1.70 33.36; 2.77 2.47 31.32; 4.52 0.21 35.12; 6.16 1.36 39.07; 4.09 5.85 38.08; 6.06 2.00 41.75; 5.02 3.88 39.73; 3.41 0.26 32.81; 6.75 0.87 36.39; 3.68 6.32 40.84; 8.06 3.19 30.32; 1.14 1.38 38.55; 2.20 1.99 28.87; 4.35 0.50 29.45; 10.47 6.60 33.42; 7.25 0.71 29.02; 8.38 2.94 35.98; 5.08 3.21 29.46; 10.17 5.41 30.80; 1.00 0.26 31.20; 2.75 3.56 37.99; 2.96 2.47 34.47; 6.58 4.64 34.52; 10.26 4.90 35.50; 1.85 0.39 35.91; 3.51 1.75 40.22; 5.53 3.38 37.00; 4.59 4.23 42.47; 7.81 5.09 37.03; 3.93 1.19 37.58; 6.17 1.59 31.29; 1.24 1.59 42.03; 6.37 5.93 41.04; 5.54 2.30 33.77; 8.98 4.35 32.92; 6.41 4.34 32.01; 3.99 4.49 33.01; 7.13 5.55 40.48; 3.75 4.45 42.98; 9.06 2.47 42.53; 3.68 1.00 42.67; 7.06 0.27 43.38; 4.91 2.31 44.20; 6.90 3.53 43.66"}, "run_times": ["r²SCAN+rVV10 relaxation of the stack in our DFT code (131 atoms): 245 s on 16 vCPUs (AMD EPYC).", "r²SCAN+rVV10 gating of the stack with frozen ions in our DFT code (131 atoms): 329 s on 16 vCPUs (AMD EPYC).", "r²SCAN+rVV10 gating of the stack with relaxed ions in our DFT code (131 atoms): 1,562 s on 32 vCPUs (AMD EPYC)."]}